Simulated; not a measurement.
{"property": "nucleation of a metal on a surface: a small cluster, flat against heaped", "metal": "Cu", "atoms": 3, "substrate": "Si(111), with one CH₃ on each top Si atom", "series": ["Cu clusters on Si(111), with one CH₃ on each top Si atom, by the number of atoms", "Clusters of 3 atoms on Si(111), with one CH₃ on each top Si atom, by the metal", "Clusters of 3 Cu atoms, by the substrate"], "slab": "The slab was cut from the bulk crystal, with 3 bilayers and an H-capped back. The lowest bilayer and its H are held. Its cell has 99 atoms. A cluster on top may be only metastable, and bindings can't be compared between metals here.", "method": "Plane-wave PAW DFT, with a dipole correction, a 2×2 k-mesh and 0.03 eV of Gaussian smearing, from which the energies are extrapolated to none. r²SCAN+rVV10 (cutoff 510 eV) chose the structures. PBEsol (510 eV) and rev-vdW-DF2 (510 eV) relaxed those again wherever they give a value, with no wider search. All are on r²SCAN+rVV10's lattice. In the DFT code each final energy had a search for lower electronic states with collinear spins, which doesn't try every magnetic order. There is no spin–orbit, zero-point or thermal term, and no vibrations were calculated. The free atom is in each method's lowest state, which needn't be the real atom's.", "search": "The learned potentials PET-MAD-S v1.6.0 and PET-OMat-S v1.0.0 (with D3) and a third one relaxed 470 random, grown and altered starts, some of them as deep as the lone adatom, and any that split or came within 4.3 Å of its periodic image was dropped. r²SCAN+rVV10 at 450 eV on a 1×1 k-mesh shifted off Γ began to relax 25 of their low structures, and went on with 16, of which 5 had the full settings. A potential also chose some of the relaxations' steps, but every structure here ends on DFT's own forces (at most 0.06 eV/Å, or 0.08 in the other relaxed methods).", "definitions": "A cluster is heaped if an atom sits on top of others, or stands over 1.2 Å above one and clearly further from the slab, so an upright one counts. Any other is called flat, and can be tilted, puckered or even three-dimensional. Either may be a saddle. One under which a bond of the slab has parted counts apart, as reacted. Reactions, alloying and defects weren't searched for. But for their difference, the energies are of the lower of flat and heaped, and a positive binding is a gain.", "known_errors": "This method missed our own marks against measurements. In r²SCAN+rVV10, dimers' binding on metals had a median error of 47% (0.09 eV; always guessing the measured median gives 34%), too strong in 6 of 14, with the right sign in 10 of 11 changes over 0.1 eV. Lone atoms' binding, nearly all on metals, had a median error of 26% (0.53 eV; always guessing the measured median gives 15%), too strong in 21 of 26, with the right sign in 48 of 62 changes over 0.1 eV. Whether the flat cluster of six is the lower gave the observed wetting in 50 of 59 pairs, and wrongly said 'wets' in 9 and 'does not wet' in 0, while guessing that metals alone are wetted gets 50. No nitride, silica or passivated face was among these. A search of twice the effort from another seed, on 25 random pairs of this sort, ended over 0.1 eV lower for 8 of 129 structures and as much higher for 1 (by at most 1.2 eV, or 11% of that one's binding against free atoms). It found 6 forms that the first hadn't, and missed 3. With a denser mesh (and a metal one layer thicker) or a wider sheet, the binding per atom of 12 clusters of four against free atoms moved by at most 0.09 eV (2%). Heaped less flat moved by at most 0.11 eV (10% of its mean size), but for one case whose new search missed the lowest heap, by 2.0 eV.", "doubts": ["Some of these results are doubtful; see the notes after them."], "note": "Its flat form's atoms differ in height by 1.6 Å, so that form isn't a level layer.", "energies_eV": {"binding per atom, against lone adatoms": {"r²SCAN+rVV10": 0.1, "PBEsol": 0.08, "rev-vdW-DF2": 0.11}, "binding of the last atom, against a lone adatom": {"r²SCAN+rVV10": 0.24, "PBEsol": 0.21, "rev-vdW-DF2": 0.26}, "energy per atom over the bulk metal": {"r²SCAN+rVV10": 1.78, "PBEsol": 1.37, "rev-vdW-DF2": 1.76}, "binding per atom, against free atoms": {"r²SCAN+rVV10": 2.36, "PBEsol": 2.7, "rev-vdW-DF2": 1.84}}, "agreement_on_the_sign": {"binding per atom, against lone adatoms": "all 3 methods agree"}, "changes_of_form": ["Of the flat structures that r²SCAN+rVV10 followed, 2 reacted with the surface, 2 fell apart and 9 became heaped. So the one that is given may be barely stable, or a saddle."], "reacted_over_the_lowest_intact_in_r²SCAN+rVV10_eV": -0.18, "structures_in_r²SCAN+rVV10": {"surface_cell_ang": [[11.53, 0.0], [-5.77, 9.99]], "flat": {"shape": "planar", "raised_atoms": 0, "distances_between_neighbours_ang": [2.67, 2.68], "each_atom's_nearest_in_the_slab_ang": ["Si 2.37, Si 2.37, Si 2.38, Si 2.49, Si 2.50, Si 2.52", "Si 2.34, Si 2.36, Si 2.38, Si 2.48, Si 2.56, Si 2.60", "Si 2.34, Si 2.37, Si 2.37, Si 2.48, Si 2.57, Si 2.58"], "heights_over_the_clean_slab's_highest_atom_but_H_ang": [-3.07, -4.63, -4.64], "largest_move_of_a_slab_atom_but_H_ang": 0.2, "bader_charge_e": -0.12, "atoms'_Hirshfeld_moments_muB": [0.0, 0.0, 0.0], "moment_of_the_cell_muB": 0.0, "work_function_eV": 2.87, "binding_within_the_cluster_lifted_off_and_frozen_eV": 2.82, "binding_of_that_frozen_cluster_to_the_slab_eV": 4.26, "distance_to_its_periodic_image_ang": 7.8, "atoms_from_its_middle_ang": ["Cu -0.01 -0.72 1.04", "Cu 1.89 0.35 -0.51", "Cu -1.88 0.37 -0.53"], "nearest_slab_atoms_ang": ["Si 0.01 1.67 -0.97", "Si 1.97 -1.96 -0.96", "Si -1.96 -1.96 -0.95", "Si -3.92 1.50 -0.94", "Si 0.00 1.63 1.41", "Si -2.02 -1.93 1.41", "Si 2.01 -1.92 1.40", "Si 3.92 1.50 -0.94", "Si 0.00 -0.76 -1.68", "Si -1.95 0.38 2.15", "Si 1.94 0.38 2.14", "Si 0.00 -2.97 2.18", "Si 3.87 -0.75 -1.72", "Si -3.87 -0.75 -1.71", "Si -2.00 2.65 -1.73", "Si 2.01 2.65 -1.73", "Si 3.88 1.50 1.41", "Si -3.88 1.50 1.41"]}, "heaped": {"shape": "planar", "raised_atoms": 2, "distances_between_neighbours_ang": [2.27, 2.27, 2.34], "each_atom's_nearest_in_the_slab_ang": ["H 3.25", "H 1.88, H 1.88, C 2.16", "H 3.34"], "heights_over_the_clean_slab's_highest_atom_but_H_ang": [3.51, 1.8, 3.49], "largest_move_of_a_slab_atom_but_H_ang": 0.06, "bader_charge_e": 0.0, "atoms'_Hirshfeld_moments_muB": [0.4, 0.1, 0.4], "moment_of_the_cell_muB": 1.0, "highest_filled_and_lowest_empty_level_on_the_mesh_from_the_vacuum_eV": [-3.92, -3.39], "binding_within_the_cluster_lifted_off_and_frozen_eV": 3.96, "binding_of_that_frozen_cluster_to_the_slab_eV": 1.01, "distance_to_its_periodic_image_ang": 9.4, "atoms_from_its_middle_ang": ["Cu -0.74 0.95 0.58", "Cu -0.39 -0.50 -1.13", "Cu 1.13 -0.45 0.56"], "nearest_slab_atoms_ang": ["H 0.00 -1.54 -2.65", "H -1.50 -0.43 -2.65", "C -1.06 -1.40 -2.97", "H 0.24 1.23 -2.51", "H -1.67 -2.22 -2.59", "H 2.40 -0.45 -2.53", "H -1.97 1.81 -2.52", "C 0.90 2.00 -2.94"]}, "reacted": {"shape": "planar", "distances_between_neighbours_ang": [2.33, 2.33], "each_atom's_nearest_in_the_slab_ang": ["Si 2.36, Si 2.40, Si 2.40, Si 2.43, Si 2.44, Si 2.54", "Si 2.27, Si 2.27, Si 2.37, Si 2.47", "Si 2.36, Si 2.39, Si 2.40, Si 2.44, Si 2.44, Si 2.51"], "heights_over_the_clean_slab's_highest_atom_but_H_ang": [-1.71, -2.64, -1.73], "slab_bonds_parted": {"Si–Si": 3}, "largest_move_of_a_slab_atom_but_H_ang": 1.61, "atoms'_Hirshfeld_moments_muB": [0.1, 0.1, 0.1], "moment_of_the_cell_muB": 1.0, "highest_filled_and_lowest_empty_level_on_the_mesh_from_the_vacuum_eV": [-3.46, -3.23], "distance_to_its_periodic_image_ang": 8.0, "atoms_from_its_middle_ang": ["Cu 1.77 -0.39 0.31", "Cu 0.00 0.80 -0.61", "Cu -1.77 -0.41 0.30"], "nearest_slab_atoms_ang": ["Si -2.02 1.83 -0.65", "Si 2.02 1.84 -0.66", "Si -0.01 0.29 1.70", "Si -3.90 0.68 0.22", "Si -1.86 -2.80 0.19", "Si 3.91 0.70 0.22", "Si 1.89 -2.79 0.19", "Si 0.01 -1.67 -0.77", "Si -3.80 -1.59 -0.58", "Si 3.83 -1.58 -0.58", "H 3.01 0.76 2.55", "H -3.51 -0.12 2.56", "H 2.42 -2.14 2.56", "H -1.29 -2.23 2.58", "C -3.97 0.77 2.13", "C 4.01 0.77 2.12", "C 1.87 -2.96 2.09", "C -1.89 -3.00 2.10", "Si -1.91 1.71 -3.00", "Si 1.94 1.71 -3.01", "H -3.40 1.62 2.48"]}}, "lone_adatom": {"binding_against_the_free_atom_eV": {"r²SCAN+rVV10": 2.26, "PBEsol": 2.62, "rev-vdW-DF2": 1.73}, "in_r²SCAN+rVV10": {"each_atom's_nearest_in_the_slab_ang": ["Si 2.39, Si 2.39, Si 2.39, Si 2.49, Si 2.63, Si 2.63"], "heights_over_the_clean_slab's_highest_atom_but_H_ang": [-3.34], "largest_move_of_a_slab_atom_but_H_ang": 0.08, "bader_charge_e": 0.06, "atoms'_Hirshfeld_moments_muB": [0.0], "moment_of_the_cell_muB": 0.1, "work_function_eV": 2.85}}, "free_atom's_unpaired_electrons": {"r²SCAN+rVV10": 1.0, "PBEsol": 1.0, "rev-vdW-DF2": 1.0, "HSE06+D3(BJ)": 1.0}, "bulk_metal_cohesive_energy_eV": {"r²SCAN+rVV10": 4.14, "PBEsol": 4.08, "rev-vdW-DF2": 3.6}, "clean_slab_in_r²SCAN+rVV10": {"band_edges_from_the_vacuum_on_a_3x3_mesh_through_Gamma_eV": [-3.96, -2.72]}, "other_runs": "Those of the lone adatom, the clean slab and the other references are in this pair's record of two atoms, and each smaller cluster's in its own.", "notes_on_the_results": {"doubts": ["The lone adatom lies 3.3 Å below the slab's highest atom but H, and so in the surface or a hollow of it.", "An atom of the flat cluster of 2 lies 4.5 Å below the slab's highest atom but H, and so in the surface or a hollow of it.", "An atom of the flat cluster lies 4.6 Å below the slab's highest atom but H, and so in the surface or a hollow of it.", "The cluster that the energies use lies wholly beneath the slab's top layer, so they say nothing of how the metal binds to this surface or wets it.", "The flat cluster lies down in the surface or beneath it, and the heaped one higher, so heaped less flat compares two places, and isn't a preference of shape.", "With 3 Cu, a heaped structure that was about 1.4 eV lower on the rough settings didn't keep that form as it was relaxed further. So the heaped one that is left lies high, and the energies that would rest on it are left out.", "With 3 Cu a reacted structure lies lower in r²SCAN+rVV10, so the intact ones that the energies use are only metastable."]}, "run_times": ["relaxations with a learned potential, and not DFT, 3 runs (102 atoms): 2 to 12 s each on one shared H100.", "search for a cluster's structures on the learned potential PET-MAD-S v1.6.0 (102 atoms): 927 s on 8 vCPUs (AMD EPYC).", "search for a cluster's structures on the learned potential PET-OMat-S v1.0.0 (102 atoms): 951 s on 8 vCPUs (AMD EPYC).", "r²SCAN+rVV10 points of a first look at a cluster (first steps chosen on PET-MAD-S v1.6.0, corrected to them), in the DFT code, 5 runs (102 atoms): 88 to 171 s each on 8 vCPUs (AMD EPYC).", "r²SCAN+rVV10 points of a first look at a cluster (first steps chosen on PET-OMat-S v1.0.0, corrected to them), in the DFT code, 15 runs (102 atoms): 81 to 304 s each on 8 vCPUs (AMD EPYC, Intel Xeon).", "r²SCAN+rVV10 points of a first look at a cluster, in the DFT code, 3 runs (102 atoms): 62 to 124 s each on 8 vCPUs (AMD EPYC, Intel Xeon).", "r²SCAN+rVV10 points that relax a cluster (first steps chosen on PET-MAD-S v1.6.0, corrected to them), in the DFT code, 3 runs (102 atoms): 41 to 469 s each on 8 vCPUs (AMD EPYC, Intel Xeon).", "r²SCAN+rVV10 points that relax a cluster (first steps chosen on PET-OMat-S v1.0.0, corrected to them), in the DFT code, 12 runs (102 atoms): 65 to 1,225 s each on 8 vCPUs (AMD EPYC, Intel Xeon).", "r²SCAN+rVV10 points that relax a cluster, with the search for lower states (first steps chosen on PET-OMat-S v1.0.0, corrected to them), in the DFT code, 3 runs (102 atoms): 335 to 961 s each on 16 vCPUs (Intel Xeon).", "search for a cluster's structures at the lone adatom's depth, on the learned potential PET-MAD-S v1.6.0, 2 runs (102 atoms): 127 to 217 s each on 16 vCPUs (AMD EPYC, Intel Xeon).", "search for a cluster's structures at the lone adatom's depth, on the learned potential PET-OMat-S v1.0.0, 2 runs (102 atoms): 181 to 188 s each on 16 vCPUs (AMD EPYC).", "r²SCAN+rVV10 points that relax a cluster, with the search for lower states (first steps chosen on PET-MAD-S v1.6.0, corrected to them), in the DFT code, 2 runs (102 atoms): 1,047 to 1,132 s each on 16 vCPUs (Intel Xeon).", "r²SCAN+rVV10 points of a first look at a cluster (first steps chosen on PET-MAD-S v1.6.0, corrected to them), in the DFT code, 2 runs (102 atoms): 21 to 28 s each on one H100.", "PBEsol points that relax a cluster, with the search for lower states (first steps chosen on PET-OMat-S v1.0.0, corrected to them), in the DFT code, 2 runs (102 atoms): 127 to 132 s each on 16 vCPUs (AMD EPYC, Intel Xeon).", "rev-vdW-DF2 points that relax a cluster, with the search for lower states (first steps chosen on PET-OMat-S v1.0.0, corrected to them), in the DFT code, 2 runs (102 atoms): 330 to 443 s each on 16 vCPUs (Intel Xeon).", "r²SCAN+rVV10 single points of a cluster lifted off its slab, with the search for lower states, in the DFT code, 2 runs (3 atoms): 43 to 193 s each on 8 vCPUs (AMD EPYC, Intel Xeon).", "r²SCAN+rVV10 points that relax a cluster, with the search for lower states, in the DFT code, 2 runs (102 atoms): 19 to 68 s each on one H100."]}